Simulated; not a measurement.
{"reaction": "RhF6 + (CH3)2NNH2 → Rh(CH3N(CH3)NH)F5 + HF", "what": "Protolysis in the gas: the CH3N(CH3)NH of (CH3)2NNH2 takes the place of F on Rh, and that leaves with its H.", "about": "One reaction of two uncharged molecules in the gas. The first is a precursor for atomic layer or chemical vapour deposition, a fragment of one or the product of its earlier exchanges, and the other a co-reactant, etchant, by-product or radical that it may meet. Such reactions run where doses overlap, and are only analogues of those on a surface. The reaction was listed by rule, so the same pair may react faster in another way, and its molecules may never have been made. Each is taken as a monomer, though some, such as BH3 and many of Al's, dimerise. Formulas show which atoms are joined, and no multiple bonds.", "method": {"program": "PySCF 2.15.1, in Gaussian basis sets with density fitting. Elements beyond Kr have scalar-relativistic core potentials, and lighter ones no relativity.", "search": "The learned potential OrbMol-v2 searched each molecule's shapes, conformers and spins. It sought the path from random guesses with the bonds half made, and by drawing the free molecules together, and followed each saddle down on both sides. Isomers of one complex are taken to interconvert freely.", "structures": "The lowest few forms of each molecule and the lowest path's saddles were relaxed in ωB97X-D3(BJ), in def2-TZVP with def2-SVP on C and H. So were that path's intermediates, and the reactants' complex and the deepest one where the potential binds them by over 34 kJ/mol, in one whole spin. That functional also gave the harmonic vibrations (by finite differences), the dipoles, the Mayer bond orders and the Hirshfeld charges, whose free atoms are spherical, spin-restricted Hartree–Fock ones.", "energies": "Single points on those structures in def2-TZVPD, with no counterpoise correction. ωB97M-V is the main method, and each molecule has the spin that is lowest in it. Open shells are unrestricted, and so is a singlet saddle, pair's complex or molecule with a partly filled d shell, where ωB97X-D3(BJ) finds that lower. Those states were tested for stability only in that functional, from which the others start. The d⁰ molecules of Cr, Ru and Os were tested too, unless a doubt says otherwise, but are taken as open shells only where all four functionals prefer that by 8 kJ/mol or more, since exact exchange favours it. Other singlet molecules are restricted and untested. r²SCAN has no exact exchange, and usually puts barriers too low. Spin–orbit coupling is left out, but for the levels of free O, OH and halogen atoms, which are from separate first-order PBE0 runs in our DFT code.", "thermal_terms": "Ideal gases at 1 bar, of rigid rotors with unscaled harmonic vibrations, each in one conformer. The entropy of modes under about 100 cm⁻¹ is damped by Grimme's formula. All the methods share these terms."}, "known_errors": ["Against measurements on small molecules, ωB97M-V missed three of our five marks. Its reaction enthalpies are off by 7 kJ/mol on average (8%) in 27 cases with no transition metal, which passed, and by 20 (24%) in 14 with one, which missed. Its 16 rates of abstraction are off threefold on average, which passed. Its 12 other rates are off twentyfold, and their changes between like cases by 106%, which missed. The worst are its only two of transition metals: Ti(NMe2)4 with NH3 is ten million times too slow, for no known reason, and Fe(CO)4 with H2, which changes spin, 20,000 times too fast. Its 20 activation energies are off by 7 kJ/mol (42%), which missed. In that order CCSD(T), which lacks that Ti case, is off by 6%, 16%, elevenfold, eightfold and 21%. Four more cases have no calculated rate. Nearly all the rates are of silanes and germanes, and none is of Mo, W, Ru, Rh or Ir, nor of an exchange between centres, a silylation, an addition to an oxo or a transfer of O.", "In 47 random cases with a rate, most of them small, a separate search from other random starts gave one over ten times higher in 1 (2%), by 300,000 times, and over ten times lower in 2.", "DFT refines only the potential's lowest saddle for a stage, unless that fails. "], "molecules": {"RhF6": {"spin": "quartet", "reacting_bonds": ["Rh–F 1.81 Å, order 0.90"], "charges_e": ["Rh +1.05"], "dipole_D": 0.0, "symmetry_number": 24}, "(CH3)2NNH2": {"spin": "singlet", "reacting_bonds": ["H–N 1.01 Å, order 0.99"], "dipole_D": 1.7, "symmetry_number": 1}, "Rh(CH3N(CH3)NH)F5": {"spin": "doublet", "reacting_bonds": ["Rh–N 2.01 Å, order 0.53; summed over that group's 2 donor atoms, 0.61"], "charges_e": ["Rh +0.71"], "dipole_D": 16.68, "symmetry_number": 1}, "HF": {"spin": "singlet", "reacting_bonds": ["H–F 0.93 Å, order 0.97"], "dipole_D": 1.9, "symmetry_number": 1}}, "reaction_enthalpy_at_298_K_kJ_mol": {"ωB97M-V": -424.6, "PW6B95-D3(BJ)": -401.1, "PBE0-D3(BJ)": -370.7, "r²SCAN-D4": -296.7, "range": "127.9 kJ/mol, 34% of their mean size", "signs": "agree"}, "of_which_zero_point_kJ_mol": -7.3, "reaction_entropy_at_298_K_J_mol_K": -2.7, "ωB97M-V_reaction_free_energy_at_1_bar_kJ_mol": {"100 °C": -423.0, "200 °C": -422.0, "300 °C": -421.1, "400 °C": -420.3}, "paths": [{"whole_spin": "doublet", "tries": 240, "path": "None was found, which doesn't show that the reaction is slow."}, {"whole_spin": "quartet", "tries": 216, "path": "The lowest found, which DFT didn't confirm whole, so it has no rate. A lower one may exist.", "another_search": "Those tries were in two searches, of which the other found no path.", "stages": [{"no_saddle_in_DFT": "The potential has one between the reactants' complex and the products' complex. DFT converged no saddle from it.", "electronic_energy_of_the_potentials_saddle_over_the_free_reactants_kJ_mol": {"ωB97M-V": -227.0, "PW6B95-D3(BJ)": -225.3, "PBE0-D3(BJ)": -206.4, "r²SCAN-D4": -161.2, "range": "65.8 kJ/mol, 32% of their mean size", "signs": "agree"}}], "lowest_complexes_found": [{"what": "the products' complex", "enthalpy_over_the_free_reactants_at_298_K_kJ_mol": {"ωB97M-V": -392.1, "PW6B95-D3(BJ)": -376.9, "PBE0-D3(BJ)": -364.4, "r²SCAN-D4": -304.0, "range": "88.1 kJ/mol, 25% of their mean size", "signs": "agree"}, "entropy_at_298_K_J_mol_K": -127.7, "parting": ["Rh–F 3.66 Å, order 0.00", "H–N 2.75 Å, order 0.00"], "forming": ["Rh–N 2.07 Å, order 0.68; summed over that group's 2 donor atoms, 0.74", "H–F 0.97 Å, order 0.85"], "other_bonds_between_the_two": ["F–H 1.52 Å, order 0.13"], "charge_on_the_first_reactants_atoms_e": -0.57, "spin_on_them": 2.24}, {"what": "the reactants' complex", "enthalpy_over_the_free_reactants_at_298_K_kJ_mol": {"ωB97M-V": -361.5, "PW6B95-D3(BJ)": -343.1, "PBE0-D3(BJ)": -326.9, "r²SCAN-D4": -271.0, "range": "90.5 kJ/mol, 28% of their mean size", "signs": "agree"}, "entropy_at_298_K_J_mol_K": -128.3, "parting": ["Rh–F 1.91 Å, order 0.62", "H–N 1.03 Å, order 0.92"], "forming": ["Rh–N 3.47 Å, order 0.00", "H–F 1.79 Å, order 0.07"], "charge_on_the_first_reactants_atoms_e": -0.7, "spin_on_them": 2.01}]}], "doubts": ["Some of these results are doubtful; see the notes after them."], "notes_on_the_results": {"doubts": ["In ωB97X-D3(BJ) Rh(CH3N(CH3)NH)F5 has a doublet form at least 31 kJ/mol lower, in which a ligand has left the Rh, so it may not last."]}, "run_times": ["search over shapes, conformers and spins, with the learned potential OrbMol-v2, 4 runs (2 to 17 atoms): 12 to 110 s each on 4 vCPUs (AMD EPYC, Intel Xeon).", "ωB97X-D3(BJ) relaxations and vibrations, and single points in four functionals, in PySCF, 2 runs (7 to 17 atoms): 6,311 to 8,030 s each on 16 vCPUs (AMD EPYC).", "ωB97X-D3(BJ) relaxations and vibrations, and single points in four functionals, in PySCF, 2 runs (2 to 12 atoms): 10 to 291 s each on 4 vCPUs (AMD EPYC).", "search for a reaction's path, with the learned potential OrbMol-v2, 4 runs (19 atoms): 903 to 1,263 s each on 16 vCPUs (AMD EPYC).", "ωB97X-D3(BJ) relaxation of a complex, its vibrations, and single points in four functionals, in PySCF, 4 runs (19 atoms): 4,056 to 6,209 s each on 16 vCPUs (AMD EPYC).", "ωB97X-D3(BJ) saddle search and vibrations, and single points in four functionals, in PySCF (19 atoms): 12,447 s on 16 vCPUs (Intel Xeon)."]}